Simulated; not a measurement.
{"film": "amorphous Ga–Zn oxide (Ga:Zn = 1:1)", "defect": "one Cl in place of an O", "series": "Cl atoms in place of O in amorphous Ga–Zn oxide (Ga:Zn = 1:1), from site to site", "method": "Plane-wave PAW DFT in our DFT code, at the one k-point (¼, ¼, ¼) and at the film's own fixed lattice. r²SCAN found the structures, with the middle of a smooth cutoff at 330 eV in the searches and then at 540 eV. HSE06, DD-PBE0 and HISS are single points at those structures, at 510 eV. DD-PBE0 has 1/ε∞ = 0.306 of exact exchange, by the film's calculated ε∞, and HISS is a double range-separated hybrid. An even number of electrons was relaxed without spin, and then tested for a lower magnetic state in r²SCAN, but not in the hybrids. \"HSE06, relaxed\" is no single point, but has each structure converged again in HSE06. At each charge DFT relaxed starting structures about the site. Where a first round of those gave a form of the wanted sort, with an even number of electrons, a learned potential proposed more. The lowest form of that sort was taken, which needn't be the lowest in the cell. Where hops were searched, it then settled, step by step, into any lower minimum that it reaches with its charge kept, either over less than 0.2 eV or, if that minimum is no hop away, by a way no higher than its lowest hop. The film wasn't annealed about it. At +1 it's the ion Cl⁻ at the chosen O's site, or within 2.5 Å of it. At −1, r²SCAN searched for a form that traps two further electrons on metals, of which one lies within 4.2 Å of that site or of the ion. Where there is none, or the level (+1/−1) lies over the conduction edge, it's a shallow donor as far as this search shows, and any such trap is at most metastable. Its starts had the ion at or beside its site, so that form and level are for an ion that has had no time to diffuse away. Parting into a neutral vacancy and a distant ion is often lower, and is estimated apart, where both were calculated. That adds the vacancy's formation energy to that of the added ion that is its cell's lowest in r²SCAN, with no interaction or barrier. Charge 0 wasn't searched, since all three traps of one electron that we tested gave it to the band in a larger cell. A hop moves the defect by over 1.5 Å, or changes which anions are bonded to each other. It keeps its charge all the way, and in r²SCAN has a barrier back of at least 0.15 eV. Ways on which the charge leaves for a band weren't aimed at, and don't count. A move of under 2.5 Å counts only if the ion both loses a metal and gains one. Changing places with an O was hardly searched. A hop may only cross the void that it's in, and leaving that can take several times as much, so the lowest doesn't show how mobile it is. Its hops were aimed at places between the film's atoms. Most leave its own site vacant, though an O may move in. Those by way of a second vacancy, which may be far lower, weren't searched. A hop's barrier is r²SCAN's highest saddle over the start, with no zero-point energy or correction for images. Where it has several, those within 0.1 eV of that one were tested too, and some lower ones, as where its prefactor is large. Its rate adds the waiting time over any of them that lengthens the wait by a quarter or more in some method. An untested one may still be the slowest. A rate is along that one way, and counts no time in any minimum but the start. A hop's end may fall further. A single hop may be undone, so these aren't the activation energies of diffusion. Climbing-image nudged elastic bands (NEBs) ran towards the likeliest neighbouring minima. A saddle was sought at each hump, and any that converged was relaxed down both sides, until saddles, or NEBs with no hump, joined the two ends, or a few rounds had run. The lowest hops found are given, with each sort of end in turn. Rates are from harmonic transition-state theory with quantum modes and no thermal expansion, times Skodje and Truhlar's tunnelling factor for a parabolic barrier. A prefactor is one saddle's rate divided by exp(−barrier/kT), so it includes the zero-point energy, which the barrier leaves out. Every method's rate has r²SCAN's prefactor, in which any other mode within 15 cm⁻¹ of zero counts as 15. The modes are the whole cell's, at the lower cutoff. Structures and charges are r²SCAN's. A way that was still unjoined after a few rounds of NEBs was dropped, unless those put it under every joined hop, in which case more were run. In, Ga and Zn count as bonded to O, F or N within 2.65, 2.35 and 2.5 Å, and to Cl within 0.35 more. Two anions are bonded within 2.1 Å, or 2.3 with Cl. A metal's count of O leaves out an added O₂. Its bond to O is broken or made if it passes that length by 0.15 Å on both sides.", "film's_making": "The film is modelled by 8 cubic, periodic and stoichiometric cells of 162 atoms, with no surface and no hydrogen of their own. A learned potential cooled each from a melt, at 10 K/ps from 1,900 to 700 K, at no pressure. r²SCAN relaxed the cells to zero pressure, though a cube keeps a shear stress of about 1 GPa, and aged them: it put a vacancy (neutral, and +2) or a proton at each O, or a hydride beside each metal atom, relaxed, undid that and relaxed again, and kept any form that was over 0.04 eV lower with no O–O or metal–metal bond. A wider search can still find lower ones. A sputtered or ALD film isn't made so, and its structure may differ.", "known_errors": "At 14 sites of seven such defects in two compositions, r²SCAN's search was repeated with about twice the starts and paths. Two, of F and Cl in an O's place, found lower starts and hadn't ended. Of the others' 14 lowest barriers, eight stayed within 0.05 eV, and six fell, by 3 to 23%, so a lower hop is often missed. Converged again in cells four times as large, in r²SCAN at the lower cutoff, 13 barriers moved by 0.06 eV (root mean square; 4% of their mean), and one of them by about 20%. Another, which moves 26 atoms, didn't converge there. At the same structures, 94 r²SCAN barriers, none of them O₂'s, differed in VASP by 0.05 eV (root mean square; 4% of their mean), and the oxide ion's by 9%. Against the RPA at the same structures, 131 barriers of F, Cl, N₂ and the oxide ion differed by 8% in r²SCAN, 4% in HSE06, 5% in DD-PBE0 and 14% in HISS (root mean squares, over their mean of 1.3 eV). These defects' prefactors weren't tested, and nor was the harmonic approximation.", "lab_check": "We know of no measured barrier or rate that is surely this defect's, so these values are unchecked.", "cell": {"atoms": "Ga36 Zn36 O90", "side_Å": 12.66, "film's_density_g/cm³": 5.17}, "site": "cell 6, site 89 (Ga2Zn), an O that was chosen at random, apart from its cell's others", "charges": [{"charge": "+1", "start": {"it_is": "a chloride ion", "its_anions": [{"atom": "Cl", "its_metals_(and_how_many_O_each_has)": "Zn at 2.27 Å (3 O), Zn at 2.80 Å (4 O)", "Bader_charge_e": -0.68}]}, "search": "54 relaxations at neighbouring places, 37 NEBs and 25 saddles, some of which may be the same", "hops": [{"hop": "Cl moves to another place", "its_move_Å": 2.66, "its_metals": {"kept": "Zn", "lost": "Zn", "gained": "Zn"}, "from_its_site_at_the_start_and_the_end_Å": [0.2, 2.7], "an_O_ends_within_1_Å_of_where_it_was": true, "saddles_on_the_way": 3, "film's_change": {"furthest_move": "Cl by 2.66 Å", "move_over_0.5_Å": "1 Cl, 12 O, 4 Ga and 7 Zn", "bonds_broken": "4 Ga–O and 10 Zn–O", "bonds_made": "4 Ga–O and 10 Zn–O"}, "saddle": {"its_unstable_mode_moves_most": "Cl", "its_anions": [{"atom": "Cl", "its_metals_(and_how_many_O_each_has)": "Zn at 2.21 Å (3 O), Ga at 2.33 Å (3 O)", "Bader_charge_e": -0.64}], "atoms_within_3.5_Å_of_the_moving_Cl_xyz": "Cl 0.00 0.00 0.00; Zn -0.15 -0.19 -2.20; Ga -1.13 -0.76 1.90; O -1.57 1.00 2.08; O 2.02 1.20 1.64; O 2.46 -1.59 -0.11; O -1.83 0.85 -2.21; Ga 2.94 0.08 0.59; O -0.44 -2.93 0.86; Ga 1.22 -3.02 0.20; O 1.88 -0.58 -2.69; Zn -2.76 1.71 0.78", "imaginary_wavenumber_cm⁻¹": 83}, "end": {"it_is": "a chloride ion", "its_anions": [{"atom": "Cl", "its_metals_(and_how_many_O_each_has)": "Zn at 2.19 Å (3 O), Zn at 2.43 Å (4 O)", "Bader_charge_e": -0.64}]}, "end_over_the_start_eV": {"r²SCAN": 0.24, "HSE06": 0.19, "DD-PBE0": 0.22, "HISS": 0.31, "HSE06, relaxed": 0.19}, "barrier_eV": {"r²SCAN": 1.18, "HSE06": 1.12, "DD-PBE0": 1.13, "HISS": 1.11, "HSE06, relaxed": 1.1}, "barrier's_range_across_methods": {"eV": 0.07, "percent_of_their_mean": 6}, "zero-point_change_eV": -0.01, "rates": {"100 °C": {"prefactor_THz": 41.0, "log10_of_the_rate_per_second": {"r²SCAN": -2.3, "HSE06": -1.5, "DD-PBE0": -1.6, "HISS": -1.4, "HSE06, relaxed": -1.3}, "range_in_decades": 1.0}, "250 °C": {"prefactor_THz": 45.0, "log10_of_the_rate_per_second": {"r²SCAN": 2.3, "HSE06": 2.9, "DD-PBE0": 2.8, "HISS": 2.9, "HSE06, relaxed": 3.0}, "range_in_decades": 0.7}, "400 °C": {"prefactor_THz": 47.0, "log10_of_the_rate_per_second": {"r²SCAN": 4.9, "HSE06": 5.3, "DD-PBE0": 5.2, "HISS": 5.3, "HSE06, relaxed": 5.4}, "range_in_decades": 0.5}}, "notes": ["Much of the cell rearranges on the way, so its barrier and prefactor may depend strongly on the cell's size."]}], "barriers_of_the_other_hops_that_were_found,_in_r²SCAN_at_the_lower_cutoff_eV": [1.54, 2.77, 3.43], "notes": ["While its hops were searched, it settled 0.16 eV under the first search's lowest form, in r²SCAN, and they start from there.", "r²SCAN's search also met a minimum 0.71 eV under the start, with the defect 3.1 Å away and 22 of the atoms moved by over 0.5 Å. That may be a gain of the film's own."]}], "note_on_the_runs": "A run of rough relaxations has up to four, with the time of all and the steps of the longest.", "run_times": ["rough r²SCAN relaxations of a search, in our DFT code, 15 runs (162 atoms): 393 to 926 s each on 4 vCPUs (AMD EPYC, AMD EPYC 9755, Intel Xeon).", "rough r²SCAN bands, with their saddles and descents, in our DFT code, 37 runs (162 atoms): 135 to 5,018 s each on 4 vCPUs (AMD EPYC, AMD EPYC 9755, Intel Xeon).", "r²SCAN saddle search and single point, in our DFT code (162 atoms): 214 s on 8 vCPUs (AMD EPYC).", "single points in HSE06, DD-PBE0, HISS, with the search for lower states, in our DFT code, 2 runs (162 atoms): 39 to 63 s each on one H100.", "HSE06 saddle search and single point, in our DFT code (162 atoms): 28 s on one H100.", "r²SCAN relaxation and single point, in our DFT code (162 atoms): 201 s on 8 vCPUs (AMD EPYC 9755).", "HSE06 relaxation and single point, in our DFT code (162 atoms): 24 s on one H100.", "the whole cell's rough r²SCAN force constants, by finite differences, in our DFT code, 2 runs (162 atoms): 164 to 185 s each on one H100."]}